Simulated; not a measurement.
{"material": "I4mm Pb₂ZrTiO₆(110) [perovskite (100)] on P-4m2 InGaP₂(001) [zincblende (100)]", "family": "junctions of semiconductors and insulators", "design": {"substrate": "InGaP2", "film": "Pb2ZrTiO6", "fit": 1}, "method": "One abrupt interface between two stoichiometric slabs in vacuum, at 0 K, with the film strained to the substrate. The bulk runs that line the slabs up are on that build too, but HSE06's edges are from an earlier one, and keep the places that they have there against the middle of r²SCAN+rVV10's gap. Indices are on the axes of each space group's standard setting. Each crystal was relaxed beforehand in r²SCAN+rVV10 in VASP. The learned potential PET-MAD ranked its faces and endings, and with D3 chose the arrangement, and but for magnetic metals and some other magnets set the film's thinning and inner displacements and each slab's far face, which DFT at first holds as they are. On earlier builds of our DFT code (PAW, 480 eV, dipole correction), r²SCAN+rVV10 first relaxed up to 6 Å on each side of the interface, and the same atoms of each slab alone, for up to three pairs of endings. The reported pair is the one that then had the highest work of separation less the cost of its two cuts, which is the potential's less what the bare slabs gain in DFT. Our DFT code's own optimiser moved every atom of the film, in the joined cell and alone, and the substrate's outer layers in the joined cell. The bare substrate stayed as it was. Band edges are those of the unstrained bulk crystals in HSE06, plus any spin–orbit shift, lined up by the atoms' potentials in each slab's middle, and followed to the interface along any field there. The spin–orbit shifts of Pb₂ZrTiO₆ are HSE06's own, on that build. They're how far the whole zone's edges move, against the mean potential, when the coupling is turned on. The spin–orbit shifts of InGaP₂ are from r²SCAN in VASP.", "check_against_measurements": {"summary": "The valence offsets were compared with published measurements on 103 pairs, whatever face was measured, and the conduction offsets on 40, many of them derived from measured gaps. They were 0.91 and 0.93 eV off (root mean square). Half of the valence offsets were within 0.38 eV, but 19 missed by over 1 eV, and the worst by 3.9 eV. Sorted afterwards, those with a face that is said to be made neutral by a partly filled plane, or with a warning of a field, did no better than predicting no change, and those with a gap of over 6 eV were about 1.2 eV off. The work and the dipole are unchecked. About a fifth of the library was added after this comparison: most of its magnets, ordered alloys and semimetals, every crystal of over 24 atoms, and those with Pr, Nd or a noble gas.", "properties": {"valence offset": {"bar": "missed, with a mean error in a change of 0.92 eV, against a bar of 0.35 and 1.76 for predicting no change", "least_change_taken_as_resolved": "0.95 eV"}, "conduction offset": {"bar": "missed, with a mean error in a change of 0.70 eV, against a bar of 0.35 and 1.42 for predicting no change", "least_change_taken_as_resolved": "0.95 eV"}}}, "known_limit": "Our DFT code often warns that a k-mesh, which is shifted off Γ, lacks the crystal's symmetry. For 107 bulk crystals with that warning, the HSE06 gaps were within 0.1 eV of VASP's. Its effect on the slabs is untested.", "warnings": ["Under this face, InGaP₂'s ordered cell has planes with unlike shares of In and Ga, where a random alloy's are alike. So its bare levels and the values belong to this ordering and ending, and needn't be the alloy's.", "InGaP₂ is a small ordered cell, which stands for a crystal whose mixed atoms are usually disordered. Its gap and band edges may differ from a random one's by a few tenths of an eV.", "Pb₂ZrTiO₆ is a small ordered cell, which stands for a crystal whose mixed atoms are usually disordered. Its gap and band edges may differ from a random one's by a few tenths of an eV.", "Nothing tests how far the two crystals would react in time, or whether this interface could be grown. Other faces, endings or oxygen contents can give very different values."], "caution": "Some of these results are doubtful; see the notes after them.", "substrate": {"formula": "InGaP2", "space_group": "P-4m2", "lattice_lengths_A": [3.985, 3.985, 5.709], "face": "(001)", "cells_in_the_ending": 2, "outer_planes_before_relaxing": "In, P₂ at 1.5 Å, Ga₂ at 2.9 Å", "on_the_relaxed_bare_face": "each element's outermost atom lies at a depth of 0.0 Å for In, 0.3 Å for P and 1.7 Å for Ga", "hse06_gap_eV": 1.78, "r2scan_rvv10_gap_without_spin_orbit_coupling_eV": 1.39, "spin_orbit_coupling_included": true, "bare_ionisation_energy_eV": 4.9, "bare_electron_affinity_eV": 3.12}, "film": {"formula": "Pb2ZrTiO6", "space_group": "I4mm", "lattice_lengths_A": [5.683, 5.683, 8.287], "face": "(110)", "cells_in_the_ending": 1, "outer_planes_before_relaxing": "ZrTiO₄, Pb₂O₂ at 2.0 Å", "on_the_relaxed_bare_face": "each element's outermost atom lies at a depth of 0.0 Å for O, 0.3 Å for Zr, 0.4 Å for Ti and 2.0 Å for Pb", "note": "The lattice lengths are the unstrained crystal's, and the bare levels the strained film's.", "hse06_gap_eV": 3.11, "r2scan_rvv10_gap_without_spin_orbit_coupling_eV": 2.58, "spin_orbit_coupling_included": true, "bare_ionisation_energy_eV": 5.93, "bare_electron_affinity_eV": 2.82}, "fit": "1 cell of Pb₂ZrTiO₆(110) on 2 of InGaP₂(001), with [1-1-1] along [110], in 31.8 Å² and 82 atoms; the film is strained by −0.8% and −3.8% in the plane, and started at +2.9% along its normal", "values": {"valence_offset_eV": -1.84, "conduction_offset_eV": -0.51, "work_of_separation_J_per_m2": 1.13, "shortest_distance_across_A": 2.21, "interface_dipole_eV": -0.81, "alignment": "staggered (type II), with the lower conduction edge in Pb₂ZrTiO₆ and the higher valence edge in InGaP₂"}, "standard_errors": {}, "definitions": {"valence_offset_eV": "The film's valence edge less the substrate's.", "conduction_offset_eV": "The film's conduction edge less the substrate's.", "work_of_separation_J_per_m2": "The energy to part the interface into two relaxed slabs, with the film still strained.", "shortest_distance_across_A": "The shortest distance between an atom of the substrate and one of the film.", "interface_dipole_eV": "How far joining raises the film's levels against the substrate's, from where a common vacuum level puts them."}, "search": ["the learned potential PET-MAD, with D3's dispersion, relaxed 64 placings of 4 pairs of endings, and has a work of separation of 1.51 J/m² for this one", "InGaP₂(001) is made neutral by a partly filled outer plane, and ends, before relaxing and in 2 cells of its face, in In, P₂ at 1.5 Å, Ga₂ at 2.9 Å", "Pb₂ZrTiO₆ ends, before relaxing and in one cell of its face, in ZrTiO₄, Pb₂O₂ at 2.0 Å", "InGaP₂'s indices are on its ordered cell's axes, and its (001) is the (100) face of its parent zincblende", "Pb₂ZrTiO₆'s indices are on its ordered cell's axes, and its (110) is the (100) face of its parent perovskite"], "other_endings": ["ranked 0.04 J/m² behind, while the films were nearly rigid, was the pair with InGaP₂ ending in Ga, P₂ at 1.3 Å, In₂ at 2.9 Å", "ranked 0.32 J/m² behind, while the films were nearly rigid, was the pair with InGaP₂ ending in Ga, P₂ at 1.3 Å, In₂ at 2.9 Å and Pb₂ZrTiO₆ ending in Pb₂O₂, ZrTiO₄ at 2.1 Å", "only the first pair of endings had its film freed, so the others' values aren't given", "another pair of endings tied with the first, in that ranking or in the potential's alone"], "bonding": "shortest distance across 2.21 Å (O–In, the film's atom first); contacts within 1.17 times their covalent radii and 0.7 Å of both atoms' shortest: O–In 6.3 per nm² at 2.21–2.36 Å, Zr–P 3.1 per nm² at 2.78 Å, Ti–P 3.1 per nm² at 2.91 Å", "structure": {"cell_A": [[3.985, 3.985, 0.0], [-3.985, 3.985, 0.0], [0.0, 0.0, 56.0]], "symbols": "In P P Ga Ga P P In In P P Ga Ga P P In In P P Ga Ga P P In In P P Ga Ga P P In O Pb Pb O Zr Ti O O O O O Pb Pb O Zr Ti O O O O O Pb Pb O Zr Ti O O O O O Pb Pb O Zr Ti O O O O O Pb Pb O Zr Ti O O O O", "substrate_atoms": 32, "positions_from_the_learned_potential_A": [[-0.01, 0.01, 7.13], [-0.0, 5.62, 7.47], [-0.0, 2.36, 7.47], [1.99, 1.99, 8.86], [1.99, 5.98, 8.86], [2.01, 3.98, 10.19], [-2.01, 3.98, 10.19], [0.0, 0.0, 11.74], [0.0, 3.98, 11.74], [0.0, 5.98, 13.29], [0.0, 1.99, 13.29], [1.99, 1.99, 14.59], [-1.99, 1.99, 14.59], [1.99, 3.98, 15.9], [-1.99, 3.98, 15.9], [0.0, 0.0, 17.45], [0.0, 3.98, 17.45], [0.0, 5.98, 18.99], [0.0, 1.99, 18.99], [1.99, 1.99, 20.3], [-1.99, 1.99, 20.3], [1.99, 3.98, 21.61], [-1.99, 3.98, 21.61], [0.0, 0.0, 23.16], [0.0, 3.98, 23.16], [0.01, 5.97, 24.65], [-0.01, 2.0, 24.7], [-1.93, 5.94, 26.0], [1.93, 5.98, 26.06], [2.23, 3.95, 27.34], [-2.28, 4.03, 27.3], [-0.05, 3.5, 28.3], [1.75, 4.73, 48.7], [0.42, 2.88, 48.84], [0.62, 6.77, 48.87], [-1.52, 4.13, 48.59], [2.28, 4.57, 46.72], [-1.65, 4.55, 46.73], [-1.42, 2.55, 46.44], [1.73, 2.44, 46.86], [0.15, 4.83, 46.44], [-3.72, 3.99, 46.88], [-2.0, 4.59, 44.7], [0.39, 6.68, 44.72], [0.42, 2.61, 44.7], [2.31, 4.33, 44.59], [-1.68, 4.55, 42.65], [2.31, 4.55, 42.67], [2.24, 2.57, 42.43], [-1.87, 2.44, 42.46], [0.19, 0.5, 42.43], [0.32, 4.38, 42.46], [2.18, 4.45, 40.51], [0.44, 2.7, 40.71], [0.39, 6.67, 40.71], [-1.77, 4.43, 40.4], [2.3, 4.55, 38.52], [-1.68, 4.55, 38.53], [-1.75, 2.57, 38.29], [2.12, 2.44, 38.33], [0.19, 4.48, 38.3], [0.32, 0.39, 38.33], [-1.8, 4.45, 36.38], [0.44, 6.69, 36.57], [0.39, 2.69, 36.57], [2.21, 4.43, 36.27], [-1.72, 4.54, 34.37], [2.27, 4.56, 34.37], [2.41, 2.56, 34.12], [-2.03, 2.43, 34.31], [0.17, 0.66, 34.16], [0.3, 4.2, 34.3], [2.1, 4.58, 32.22], [0.36, 2.68, 32.35], [0.28, 6.55, 32.39], [-1.61, 4.32, 32.21], [2.34, 4.56, 30.21], [-1.81, 4.57, 30.41], [-1.27, 2.55, 29.88], [2.03, 2.4, 30.29], [0.22, 4.71, 30.07], [-3.61, 4.17, 30.4]], "relaxed_positions_A": [[-0.01, 0.01, 7.13], [-0.0, 5.62, 7.47], [-0.0, 2.36, 7.47], [1.99, 1.99, 8.86], [1.99, 5.98, 8.86], [2.01, 3.98, 10.19], [-2.01, 3.98, 10.19], [0.0, 0.0, 11.74], [0.0, 3.98, 11.74], [-0.0, 5.98, 13.29], [-0.0, 1.99, 13.29], [1.99, 1.99, 14.59], [-1.99, 1.99, 14.59], [1.99, 3.98, 15.9], [-1.99, 3.98, 15.9], [0.0, 0.0, 17.45], [0.0, 3.98, 17.45], [-0.0, 5.98, 18.99], [-0.0, 1.99, 18.99], [1.99, 1.99, 20.3], [-1.99, 1.99, 20.3], [1.99, 3.98, 21.61], [-1.99, 3.98, 21.61], [0.0, 0.0, 23.16], [0.0, 3.98, 23.16], [0.02, 5.96, 24.68], [-0.01, 2.01, 24.73], [-1.94, 5.92, 25.98], [1.94, 5.98, 26.06], [2.28, 3.94, 27.34], [-2.3, 4.05, 27.39], [-0.03, 3.53, 28.15], [1.69, 4.61, 48.36], [0.41, 2.73, 48.52], [0.59, 6.63, 48.56], [-1.54, 3.94, 48.26], [2.25, 4.4, 46.36], [-1.71, 4.39, 46.38], [-1.53, 2.38, 46.1], [1.71, 2.27, 46.62], [0.08, 4.62, 46.1], [-3.76, 3.85, 46.64], [-2.1, 4.48, 44.41], [0.35, 6.48, 44.33], [0.34, 2.49, 44.31], [2.33, 4.08, 44.28], [-1.75, 4.4, 42.31], [2.24, 4.39, 42.29], [1.96, 2.4, 42.13], [-1.68, 2.28, 42.47], [0.12, 0.14, 42.13], [0.25, 4.46, 42.48], [1.99, 4.42, 40.32], [0.34, 2.49, 40.28], [0.32, 6.49, 40.25], [-1.75, 4.15, 40.21], [2.23, 4.4, 38.22], [-1.76, 4.4, 38.24], [-1.67, 2.42, 38.05], [1.92, 2.28, 38.38], [0.11, 4.5, 38.09], [0.24, 0.09, 38.36], [-2.0, 4.47, 36.26], [0.31, 6.49, 36.22], [0.33, 2.49, 36.18], [2.27, 4.13, 36.13], [-1.76, 4.4, 34.19], [2.24, 4.41, 34.14], [2.34, 2.43, 33.97], [-2.0, 2.3, 34.33], [0.13, 0.52, 34.04], [0.26, 4.14, 34.28], [2.06, 4.51, 32.15], [0.28, 2.53, 32.08], [0.21, 6.38, 32.13], [-1.62, 4.16, 32.08], [2.31, 4.49, 30.07], [-1.85, 4.46, 30.24], [-1.24, 2.46, 29.86], [2.02, 2.31, 30.27], [0.21, 4.66, 30.03], [-3.66, 4.09, 30.38]], "largest_force_eV_per_A": 0.016}, "notes_on_the_results": {"warnings": ["InGaP₂'s bare levels, and so the dipole, are those of its partly filled plane, and may be far from a real surface's. So may the line-up, where the crystals hardly bond.", "In the joined cell, through much of the slab of Pb₂ZrTiO₆, some distances between neighbours have changed by about 0.3 Å beyond any strain, so it may no longer have the structure that is named.", "The film is thin, and has vacuum above it, so one under an electrode could keep more polarisation. Where the cell is wide enough, it may have lost its field by splitting into columns that are polarised in opposite directions, in a pattern that depends on the cell and can differ between the joined cell and the film alone. The comparison with measurements had nearly rigid films, and doesn't test a freed one.", "The pairs of endings were ranked with nearly rigid films, and another could come first if its film were freed too. The standard errors don't allow for that, or for a tie.", "The comparison with measurements had no search of the whole zone, and took every spin–orbit shift from r²SCAN, so it doesn't test how the edges of Pb₂ZrTiO₆ are found here."]}, "run_times": ["structure search with the learned potential PET-MAD and D3 (82 atoms): 623 s on 16 vCPUs (AMD EPYC).", "r²SCAN+rVV10 potentials and edges of a bulk crystal in our DFT code, 2 runs (4 to 10 atoms): 5 to 7 s each on 16 vCPUs (AMD EPYC).", "HSE06 band edges of a bulk crystal in our DFT code, 2 runs (4 to 10 atoms): 8 to 39 s each on 16 vCPUs (AMD EPYC, Intel Xeon).", "r²SCAN+rVV10 relaxation of a slab in our DFT code, 7 runs (32 to 82 atoms): 33 to 259 s each on 16 vCPUs (AMD EPYC).", "r²SCAN+rVV10 single point of a slab in our DFT code, 7 runs (32 to 82 atoms): 16 to 88 s each on 16 vCPUs (AMD EPYC).", "r²SCAN+rVV10 single point of a slab in our DFT code, 2 runs (82 atoms): 48 to 238 s each on 16 vCPUs (AMD EPYC, Intel Xeon).", "r²SCAN+rVV10 single point of a slab in our DFT code, 3 runs (32 to 50 atoms): 57 to 156 s each on 8 vCPUs (Intel Xeon).", "potentials and band edges of a bulk crystal in our DFT code, in r²SCAN+rVV10, 2 runs (4 to 10 atoms): 4 to 8 s each on 16 vCPUs (AMD EPYC, Intel Xeon).", "r²SCAN+rVV10 relaxation of a slab in our DFT code, by its own optimiser, 2 runs (50 to 82 atoms): 21 s each on one H200.", "HSE06 band edges of InGaP₂, at listed points and over the zone, in our DFT code (4 atoms): 10 s on 16 vCPUs (Intel Xeon).", "HSE06 band edges of Pb₂ZrTiO₆, at listed points and over the zone, in our DFT code (10 atoms): 21 s on 16 vCPUs (AMD EPYC).", "HSE06 band edges of Pb₂ZrTiO₆ over the zone, without and with spin–orbit coupling, each started from r²SCAN, in our DFT code (10 atoms): 351 s on 16 vCPUs (Intel Xeon)."]}